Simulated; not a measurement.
{"material": "P-62m Yb₃Si₅(10-10) on P6₃mc CdBr₂(0001) [4H polytype]", "family": "metals on semiconductors and insulators", "design": {"substrate": "CdBr2", "film": "Yb3Si5", "fit": 1}, "method": "One abrupt interface between two stoichiometric slabs in vacuum, at 0 K, with the film strained to the substrate. Indices are on the axes of each space group's standard setting. Each crystal was relaxed beforehand in r²SCAN+rVV10 in VASP. The learned potential PET-MAD ranked its faces and endings, and with D3 chose the arrangement, and but for magnetic metals and some other magnets set the film's thinning and inner displacements and each slab's far face, which DFT holds as they are. r²SCAN+rVV10 in our DFT code (PAW, 480 eV, dipole correction) relaxed up to 6 Å on each side of the interface, and the same atoms of each slab alone, for up to three pairs of endings. The values are those of the pair with the highest work of separation less the cost of its two cuts, which is the potential's less what the bare slabs gain in DFT. Band edges are those of the unstrained bulk crystals in HSE06, plus any spin–orbit shift from r²SCAN in VASP, lined up by the atoms' potentials in each slab's middle, and followed to the interface along any field there.", "check_against_measurements": {"summary": "The barriers were compared with published measurements on 249 pairs, whatever face was measured and with a pair's two barriers related by its measured gap, and were 0.45 eV off for electrons and 0.53 for holes (root mean square), with the largest misses on wide gaps. Their differences between two substrates under one metal beat predicting none, though for electrons only narrowly without the gaps of over 5 eV, but those between two metals on one substrate didn't: they were 0.44 eV off against 0.38, though 70% of those measured at 0.2 eV or more had the right sign. The works were compared with those of 62 pairs, mostly from liquid drops on ceramics or glass and then raised by 28% (the median by which the solid metals' calculated surface energies exceed their liquids' measured surface tensions), and were 0.76 J/m² too high on average, most of all on nitrides, SiC and diamond, and their differences were worse than predicting none (1.04 against 0.54 J/m²). The dipole is unchecked. Where two metals' barriers were calculated to differ by 0.65 eV or more, the measured difference was typically a third of that, so a ranking of metals is the calculation's, and may not hold in real contacts. The 25 electron barriers that were calculated at 0.6 eV or less, with 1.5 eV or more for holes, were 0.5 eV too low on average. About a fifth of the library was added after this comparison: most of its magnets, ordered alloys and semimetals, every crystal of over 24 atoms, and those with Pr, Nd or a noble gas. Eleven electron barriers with those metals, seven of them Cr's, were then 0.77 eV off, or 0.43 without Cr on BN, which was 2.2 eV too low. Three more were stopped unfinished.", "properties": {"electron barrier": {"bar": "missed, with an error in a change of substrate of 0.63 eV, against a bar of 0.40 and 1.31 for predicting no change", "least_change_taken_as_resolved": "0.65 eV"}, "hole barrier": {"bar": "missed, with an error in a change of substrate of 0.80 eV, against a bar of 0.40 and 1.71 for predicting no change", "least_change_taken_as_resolved": "0.8 eV"}}, "failed": {"a barrier's change between two metals on one substrate": "an error of 0.44 eV, against a bar of 0.40 and 0.38 for predicting no change", "work of separation": "an error in a change of 1.04 J/m², against a bar of 0.45 and 0.54 for predicting no change"}}, "warnings": ["Nothing tests how far the two crystals would react in time, or whether this interface could be grown. Other faces, endings or oxygen contents can give very different values."], "caution": "Some of these results are doubtful; see the notes after them.", "substrate": {"formula": "CdBr2", "space_group": "P6_3mc", "lattice_lengths_A": [3.99, 3.99, 12.612], "face": "(0001)", "cells_in_the_ending": 1, "outer_planes_before_relaxing": "Br, Cd at 1.6 Å", "on_the_relaxed_bare_face": "each element's outermost atom lies at a depth of 0.0 Å for Br and 1.6 Å for Cd", "hse06_gap_eV": 3.89, "r2scan_rvv10_gap_without_spin_orbit_coupling_eV": 3.42, "spin_orbit_coupling_included": true, "bare_ionisation_energy_eV": 7.82, "bare_electron_affinity_eV": 3.94}, "film": {"formula": "Yb3Si5", "space_group": "P-62m", "lattice_lengths_A": [6.852, 6.852, 4.198], "face": "(10-10)", "cells_in_the_ending": 1, "outer_planes_before_relaxing": "YbSi, YbSi₂ at 2.0 Å", "on_the_relaxed_bare_face": "each element's outermost atom lies at a depth of 0.0 Å for Si and 0.1 Å for Yb", "note": "The lattice lengths are the unstrained crystal's, and the bare levels the strained film's.", "bare_work_function_eV": 3.45}, "fit": "1 cell of Yb₃Si₅(10-10) on 2 of CdBr₂(0001), with [0001] along [11-20], in 27.6 Å² and 40 atoms; the film is strained by +0.9% and −4.9% in the plane and +1.7% along its normal", "values": {"electron_barrier_eV": 0.05, "hole_barrier_eV": 3.84, "work_of_separation_J_per_m2": 0.36, "shortest_distance_across_A": 3.06, "interface_dipole_eV": -0.53}, "standard_errors": {"electron_barrier_eV": 0.2, "hole_barrier_eV": 0.2, "interface_dipole_eV": 0.39, "shortest_distance_across_A": 0.04}, "definitions": {"electron_barrier_eV": "The substrate's conduction edge less the Fermi level.", "hole_barrier_eV": "The Fermi level less the substrate's valence edge.", "work_of_separation_J_per_m2": "The energy to part the interface into two relaxed slabs, with the film still strained.", "shortest_distance_across_A": "The shortest distance between an atom of the substrate and one of the film.", "interface_dipole_eV": "How far joining raises the film's levels against the substrate's, from where a common vacuum level puts them.", "standard_errors": "Rough allowances for tied endings, a field in a slab, charge in r²SCAN's bands or a semimetal's gap on the k-mesh. They aren't statistical, and leave out the method's own error."}, "search": ["the learned potential PET-MAD, with D3's dispersion, relaxed 32 placings of 2 pairs of endings, and has a work of separation of 0.47 J/m² for this one", "CdBr₂ ends, before relaxing and in one cell of its face, in Br, Cd at 1.6 Å", "Yb₃Si₅ ends, before relaxing and in one cell of its face, in YbSi, YbSi₂ at 2.0 Å", "this CdBr₂ is the 4H polytype, with four planes of anions to a repeat", "the potential has no spin, and was given Ca in place of Yb"], "other_endings": ["in the same DFT with Yb₃Si₅ ending in YbSi₂, YbSi₂ at 2.1 Å, which ranks 0.04 J/m² behind: electron barrier 0.06 eV, hole barrier 3.83 eV, dipole +0.15 eV and work of separation 0.35 J/m², with a bare work function of 4.14 eV for Yb₃Si₅ and Yb–Br nearest across (its joined cell's furthest atom, of Si, moved 0.21 Å; less sure, for charge in r²SCAN's own bands)", "another pair of endings ties with the first, in this ranking or in the potential's alone, so its values could have come first"], "bonding": "shortest distance across 3.06 Å (Yb–Br, the film's atom first); contacts within 1.17 times their covalent radii and 0.7 Å of both atoms' shortest: Yb–Br 3.6 per nm² at 3.06 Å", "structure": {"cell_A": [[3.99, 0.0, 0.0], [0.0, 6.911, 0.0], [0.0, 0.0, 50.4]], "symbols": "Br Cd Br Br Cd Br Br Cd Br Br Cd Br Br Cd Br Br Cd Br Br Cd Br Br Cd Br Si Si Yb Yb Si Si Yb Si Si Si Yb Yb Si Si Yb Si", "substrate_atoms": 24, "positions_from_the_learned_potential_A": [[0.0, 2.3, 7.56], [2.0, 1.15, 9.12], [0.0, 6.91, 10.68], [2.0, 1.15, 13.82], [-0.0, 2.3, 15.39], [0.0, 0.0, 16.96], [-0.0, 2.3, 20.13], [2.0, 1.15, 21.7], [0.0, 0.0, 23.27], [2.03, 1.13, 26.42], [0.03, 2.31, 27.92], [0.05, 6.81, 29.48], [2.0, 5.75, 7.56], [0.0, 4.6, 9.12], [2.0, 3.45, 10.68], [-0.0, 4.61, 13.82], [2.0, 5.76, 15.39], [2.0, 3.46, 16.96], [2.0, 5.76, 20.13], [-0.0, 4.61, 21.7], [2.0, 3.46, 23.27], [0.03, 4.56, 26.31], [2.03, 5.68, 27.81], [2.03, 3.47, 29.49], [2.17, 5.31, 42.73], [2.18, 0.73, 42.8], [0.18, 3.01, 42.84], [0.18, 6.47, 40.63], [2.18, 4.13, 40.7], [2.17, 1.79, 40.71], [0.18, 2.86, 38.66], [2.18, 5.29, 38.65], [2.18, 1.79, 36.69], [2.18, 4.1, 36.61], [0.18, 6.45, 36.68], [0.18, 3.01, 34.46], [2.17, 0.73, 34.6], [2.17, 5.31, 34.58], [0.18, 6.44, 32.51], [2.17, 1.73, 32.55]], "relaxed_positions_A": [[0.0, 2.3, 7.56], [2.0, 1.15, 9.12], [0.0, 6.91, 10.68], [2.0, 1.15, 13.82], [0.0, 2.3, 15.39], [0.0, 0.0, 16.96], [0.0, 2.3, 20.13], [2.0, 1.15, 21.7], [0.0, 0.0, 23.27], [2.04, 1.15, 26.48], [0.04, 2.32, 28.04], [0.06, 6.84, 29.59], [2.0, 5.75, 7.56], [0.0, 4.6, 9.12], [2.0, 3.45, 10.68], [0.0, 4.61, 13.82], [2.0, 5.76, 15.39], [2.0, 3.46, 16.96], [2.0, 5.76, 20.13], [0.0, 4.61, 21.7], [2.0, 3.46, 23.27], [0.04, 4.57, 26.37], [2.04, 5.7, 27.93], [2.04, 3.47, 29.57], [2.16, 5.43, 42.51], [2.16, 0.84, 42.58], [0.17, 3.13, 42.63], [0.17, 6.59, 40.41], [2.16, 4.25, 40.48], [2.16, 1.91, 40.5], [0.17, 2.98, 38.44], [2.16, 5.41, 38.43], [2.16, 1.71, 36.7], [2.16, 4.08, 36.47], [0.17, 6.37, 36.45], [0.17, 2.94, 34.53], [2.16, 0.7, 34.61], [2.16, 5.23, 34.4], [0.16, 6.58, 32.64], [2.16, 1.79, 32.61]], "largest_force_eV_per_A": 0.032}, "notes_on_the_results": {"known_limit": "Against measurements of liquid metals on crystals with a gap, this method's works of separation did worse than predicting no change. They are those of ideal, clean faces, and can be many times the measured ones, above all on diamond, SiC and nitrides. ", "warnings": ["The Fermi level has reached r²SCAN's own conduction band, whose carriers hold it back, so the barriers are less sure. The edges are read just behind the relaxed atoms."]}, "run_times": ["structure search with the learned potential PET-MAD and D3 (40 atoms): 105 s on 16 vCPUs (AMD EPYC).", "r²SCAN+rVV10 potentials and edges of a bulk crystal in our DFT code (6 atoms): 5 s on 16 vCPUs (AMD EPYC).", "HSE06 band edges of a bulk crystal in our DFT code (6 atoms): 9 s on 16 vCPUs (AMD EPYC).", "r²SCAN+rVV10 relaxation of a slab in our DFT code, 4 runs (16 to 40 atoms): 80 to 661 s each on 16 vCPUs (AMD EPYC, Intel Xeon).", "r²SCAN+rVV10 single point of a slab in our DFT code, 4 runs (16 to 40 atoms): 57 to 665 s each on 16 vCPUs (Intel Xeon).", "r²SCAN+rVV10 relaxation of a slab in our DFT code (24 atoms): 12 s on 16 vCPUs (AMD EPYC).", "r²SCAN+rVV10 single point of a slab in our DFT code (24 atoms): 29 s on 16 vCPUs (AMD EPYC)."]}